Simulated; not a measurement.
{"property": "local vibrational modes of a defect", "host": "β-Si₃N₄", "formula": "Si3N4", "defect": "an interstitial N", "symbol": "N_i", "charge": "+2", "space_group_of_the_host": "P6_3/m", "series": ["Local modes of an interstitial atom in β-Si₃N₄", "Local modes of N_i in β-Si₃N₄, by charge", "Local modes of N_i(+2) across hosts"], "method": "Every value is calculated by DFT, and not measured, in the plane-wave PAW program VASP 6.6.1, and is in the meta-GGA r²SCAN unless it's under another method's name. The cell has 84 sites, on the lattice of r²SCAN in our DFT code, with one mean-value k-point, a cutoff of 500 eV and the PAW files N_GW_new and Si. Its charge has a uniform background, and its forces no correction for that. Each run began with a rough one in PBEsol, from neutral atoms, whose mismatch in charge can set off a BRMIX warning there. The form and spin that it starts from were the lowest at this charge in HSE06, in a search of many sites, shapes and spins in our DFT code, in which this charge is stable for some Fermi levels. That leaves out states whose carrier spreads into the host's bands. Such a search misses a lower form in about 4% of cases. r²SCAN relaxed that start, and moved the light atom (N#1) by ±0.02 Å along three axes. The other force constants began as the perfect supercell's in r²SCAN, with guessed springs for new bonds. Those that a local mode needs were then calculated, by further moves along it, until at least 95% of it lay along calculated moves. That analysis is by our own code. To compare methods, the screened hybrid HSE06 and the GGAs PBEsol and RPBE were each set to relax the defect in that cell, and to move it there along the highest of those modes, up to three (only the highest of a degenerate set), allowing for a small change in their shape. All keep that one lattice. Each method's own would change its values. There is no dispersion term, spin–orbit coupling, temperature or zero-point expansion of the lattice.", "lab_check": "For modes of heavier atoms, r²SCAN passed a check against 45 measured lines in semiconductors, with none in an oxide. It found no mode for one. Its harmonic values of the rest were 2.0% off on average and 9% at worst, and its changes between defects in one host were 8% off, with the right sign in 269 of the 270 that were over 3%. HSE06 was about 2% off, and PBEsol and RPBE 3 to 4% too low. Over both H and heavier atoms, 45 isotope shifts were 4.6% off. Most of the measured lines were read in abstracts, reviews and tables, and no mode in a gap of the host's bands was among them.", "known_error": "In 95 defects in oxides, nitrides and other crystals with wide gaps, a cell of about twice this size changed local modes by 0.5% on average and 2.6% at most, but for one that relaxed otherwise. A 2×2×2 k-mesh changed those of about 120 defects by 0.2% on average and 3% at most. Harder PAW files at 950 eV changed 115 defects' modes by 0.5% on average and 7% at most. Moving every atom changed three defects' by at most 0.2%. A mode near a band's edge can count as local in one cell and not in another, and one can be missed if it's weakly localised, above all in a gap, or if it lies mostly on a displaced neighbour. Under 1,000 cm⁻¹ HSE06's values, which come from its forces, are now and then rough. ", "definitions": "A local mode here lies outside the perfect crystal's phonon bands (over 1% above their top, or in a gap and 2.5% clear of them), and has at least 30% of its kinetic energy on the light atoms and their neighbours. The defect's other atoms may have modes of their own, which are given apart, and only where they were calculated and lie over 2% above the bands. The point group is that of the atoms within about 3 Å of the defect, to 0.05 Å. Modes that it makes degenerate are given as one, at their mean, since the cell's shape and its k-points can split them, and can lower the point group too. Wavenumbers are harmonic unless they're called anharmonic, and are for each element's commonest isotope. Whether a mode shows in infrared absorption or Raman scattering isn't calculated. A light atom's force constants and own wavenumbers are with every other atom held, along its three principal axes, and aren't lines of a spectrum. Its quartiles are those of the wavenumbers among which its kinetic energy along that axis is shared once all atoms move. Inside the host's bands these are rough, since they rest mostly on the perfect crystal's force constants, and are no sharp lines. A small v is a vacancy.", "notes": ["In the search this charge was not stable in r²SCAN, so it may not occur in equilibrium."], "structure_in_r²SCAN": {"shape": "One N lies 0.74 Å from a 3-fold site of N, with 1 N at 1.17 Å and 1 Si at 1.73 Å. Of the host's other atoms, these have drawn apart: Si–N from 1.73 to 2.87 Å.", "point_group": "Cs", "atoms_Å": {"N#1": "0.000 0.000 0.000", "N#2": "-0.831 0.824 0.015", "Si#3": "1.527 -0.808 0.000"}, "largest_force_left_eV/Å": 0.007}, "electrons_in_r²SCAN": {"net_spin_μB": 1, "moments_in_the_atoms'_spheres_μB": {"N#1": 0.46, "N#2": 0.08}, "least_gap_within_one_spin_at_the_k_point_eV": 1.21, "energies_of_other_net_spins_above_it_unrelaxed_eV": {"3 μB": 2.01}}, "top_of_the_host's_phonon_bands_in_r²SCAN": "1121 cm⁻¹, from the force constants of a perfect cell of 168 sites. Those lack the long-range field of the longest longitudinal optical waves, which may lie higher, or in a gap. Without that field a gap among the optical bands can also close, and a mode in it then isn't listed.", "local_modes": [{"r²SCAN_wavenumber_cm⁻¹": 1958, "degeneracy": 1, "lies": "75% above the host's phonon bands", "motion": "It mainly stretches N#2–N#1.", "shares_of_its_kinetic_energy": {"N#1": 0.55, "N#2": 0.45}, "moves_for_a_longest_of_1": {"N#1": "0.74 -0.67 -0.01", "N#2": "-0.63 0.64 0.01"}, "changes_of_bonds_with_those_moves": {"N#1–N#2": 1.9, "N#1–Si#3": -1.0}, "direction_of_N#1's_move": "89° from the c axis", "isotopes_in_r²SCAN": [{"change": "¹⁵N in place of ¹⁴N at N#1", "wavenumber_cm⁻¹": 1922, "shift_cm⁻¹": -36.0}, {"change": "¹⁵N in place of ¹⁴N at N#2", "wavenumber_cm⁻¹": 1929, "shift_cm⁻¹": -29.1}], "by_method_cm⁻¹": {"r²SCAN": 1958, "HSE06": 2083, "PBEsol": 1877, "RPBE": 1866}, "methods'_range_as_%_of_their_mean": 11.1}], "light_atoms_in_r²SCAN": [{"atom": "N#1", "neighbours_Å": {"N#2": 1.171, "Si#3": 1.727}, "angle_between_them_°": 163, "principal_axes": [{"axis": "-0.75 0.66 0.01", "force_constant_eV/Å²": 114.9, "own_wavenumber_cm⁻¹": 1494, "quartiles_cm⁻¹": [570, 1960, 1960]}, {"axis": "0.15 0.16 0.98", "force_constant_eV/Å²": 5.85, "own_wavenumber_cm⁻¹": 337, "quartiles_cm⁻¹": [230, 300, 390]}, {"axis": "0.64 0.74 -0.22", "force_constant_eV/Å²": 5.55, "own_wavenumber_cm⁻¹": 328, "quartiles_cm⁻¹": [230, 280, 360]}]}], "bonds_by_method_Å": {"N#1–N#2": {"r²SCAN": 1.171, "HSE06": 1.157, "PBEsol": 1.185, "RPBE": 1.187}}, "host_crystal": {"primitive_cell_Å": ["0.0000 0.0000 -2.9061", "3.8027 -6.5865 0.0000", "-7.6055 0.0000 0.0000"], "supercell_matrices": {"84 sites": [[2, 1, 0], [2, -1, -1], [-2, 0, -1]]}}, "run_times": ["r²SCAN relaxation, force constants and local modes, in VASP, in the small cell (85 atoms): 931 s on 16 vCPUs (AMD EPYC).", "HSE06 relaxation and displacements, in VASP, in the small cell (85 atoms): 1,166 s on 32 vCPUs (AMD EPYC).", "PBEsol relaxation and displacements, in VASP, in the small cell (85 atoms): 437 s on 16 vCPUs (AMD EPYC).", "RPBE relaxation and displacements, in VASP, in the small cell (85 atoms): 582 s on 16 vCPUs (AMD EPYC).", "r²SCAN single point at another spin, in VASP, in the small cell (85 atoms): 111 s on 16 vCPUs (AMD EPYC)."]}